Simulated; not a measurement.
{"formula": "K2ZrTeS2", "space_group": "Cmcm", "property": "Bader charges", "method": {"name": "r²SCAN+rVV10, with Bader's analysis of the density", "program": "our DFT code", "known_error": "In our tests on over 100 crystals, our DFT code's and VASP's mean charges of an element differed by 0.01 e in the median, and by about 0.3 e at most, in perchlorates, where our DFT code's match a calculation with all the electrons."}, "notes": ["A Bader charge is not an oxidation state: in a salt it's usually smaller, and in an alloy it also counts how the atoms share the space.", "Our own script averages the atoms' charges, and gives any maximum of the density on a bond between two like atoms of a non-metal or metalloid to those atoms.", "The values leave out spin–orbit coupling.", "The remaining notes are on the crystal's structure and ground state.", "The gap in r²SCAN+rVV10 is typically 20 to 30% too narrow, by our tests."], "structure": {"cell": {"a": 11.686, "b": 9.233, "c": 6.815}, "sites": [["K", "8g", 0.1705, 0.1876, 0.25], ["Zr", "4c", 0, 0.5749, 0.25], ["Te", "4c", 0, 0.8671, 0.25], ["S", "8e", 0.3525, 0, 0]], "relaxed_in": "r²SCAN+rVV10", "starting_structure": "a guess, made by putting other elements into another crystal's structure, and relaxing or resizing it with learned potentials"}, "values": {"mean_charges_e": {"K": 0.83, "Zr": 2.0, "Te": -1.14, "S": -1.26}, "mean_basin_volumes_Å3": {"K": 22.7, "Zr": 14.4, "Te": 56.9, "S": 33.5}}, "ground_state": {"method": "r²SCAN+rVV10", "program": "our DFT code", "energy_above_hull_meV_per_atom": 0, "magnetic_order": "none"}, "run_times": {"this_property": ["Our DFT code, r²SCAN+rVV10 single point with Bader charges (12 atoms, 96 k-points): 47 s on 4 vCPUs (Intel Xeon)."]}}